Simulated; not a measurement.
{"formula": "Y2Pd15Ag2", "space_group": "R-3m", "property": "Bader charges", "method": {"name": "r²SCAN, with Bader's analysis of the density", "program": "our DFT code", "known_error": "In our tests on over 100 crystals, our DFT code's and VASP's mean charges of an element differed by 0.01 e in the median, and by about 0.3 e at most, in perchlorates, where our DFT code's match a calculation with all the electrons."}, "notes": ["Sites are numbered by element in the order of the structure's list, and are given only where an element's atoms differ by 0.05 e or more.", "A Bader charge is not an oxidation state: in a salt it's usually smaller, and in an alloy it also counts how the atoms share the space.", "Our own script averages the atoms' charges, and gives any maximum of the density on a bond between two like atoms of a non-metal or metalloid to those atoms.", "Electrons between the atoms, as in an electride, count as an atom's unless the density has a maximum there."], "structure": {"cell": {"a": 9.052, "c": 13.593}, "sites": [["Y", "6c", 0, 0, 0.3448], ["Pd", "9d", 0.5, 0, 0.5], ["Pd", "18f", 0.3174, 0, 0], ["Pd", "18h", 0.1639, 0.8361, 0.4924], ["Ag", "6c", 0, 0, 0.0982]], "relaxed_in": "r²SCAN", "starting_structure": "a guess, made by putting other elements into a known structure and scaling its cell"}, "values": {"mean_charges_e": {"Y": 1.91, "Pd": -0.27, "Ag": 0.11}, "charges_of_unlike_sites_e": {"Pd1": -0.18, "Pd2": -0.3, "Pd3": -0.28}, "mean_basin_volumes_Å3": {"Y": 15.7, "Pd": 17.1, "Ag": 17.0}}, "ground_state": {"method": "r²SCAN", "program": "our DFT code", "energy_above_hull_meV_per_atom": 67, "magnetic_order": "none"}, "run_times": {"this_property": ["Our DFT code, r²SCAN single point with Bader charges (19 atoms, 7×7×7 k-mesh): 30 s on 16 vCPUs (Intel Xeon)."]}}